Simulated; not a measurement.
{"material": "R-3m MgAl₂Se₄(0001) on Pna2₁ ZnCl₂(110)", "family": "junctions of semiconductors and insulators", "design": {"substrate": "ZnCl2", "film": "MgAl2Se4", "fit": 1}, "method": "One abrupt interface between two stoichiometric slabs in vacuum, at 0 K, with the film strained to the substrate. Indices are on the axes of each space group's standard setting. Each crystal was relaxed beforehand in r²SCAN+rVV10 in VASP. The learned potential PET-MAD ranked its faces and endings, and with D3 chose the arrangement, and but for magnetic metals and some other magnets set the film's thinning and inner displacements and each slab's far face, which DFT holds as they are. r²SCAN+rVV10 in our DFT code (PAW, 480 eV, dipole correction) relaxed up to 6 Å on each side of the interface, and the same atoms of each slab alone, for up to three pairs of endings. The values are those of the pair with the highest work of separation less the cost of its two cuts, which is the potential's less what the bare slabs gain in DFT. Band edges are those of the unstrained bulk crystals in HSE06, plus any spin–orbit shift from r²SCAN in VASP, lined up by the atoms' potentials in each slab's middle, and followed to the interface along any field there.", "check_against_measurements": {"summary": "The valence offsets were compared with published measurements on 103 pairs, whatever face was measured, and the conduction offsets on 40, many of them derived from measured gaps. They were 0.91 and 0.93 eV off (root mean square). Half of the valence offsets were within 0.38 eV, but 19 missed by over 1 eV, and the worst by 3.9 eV. Sorted afterwards, those with a face that is said to be made neutral by a partly filled plane, or with a warning of a field, did no better than predicting no change, and those with a gap of over 6 eV were about 1.2 eV off. The work and the dipole are unchecked. About a fifth of the library was added after this comparison: most of its magnets, ordered alloys and semimetals, every crystal of over 24 atoms, and those with Pr, Nd or a noble gas.", "properties": {"valence offset": {"bar": "missed, with a mean error in a change of 0.92 eV, against a bar of 0.35 and 1.76 for predicting no change", "least_change_taken_as_resolved": "0.95 eV"}, "conduction offset": {"bar": "missed, with a mean error in a change of 0.70 eV, against a bar of 0.35 and 1.42 for predicting no change", "least_change_taken_as_resolved": "0.95 eV"}}}, "known_limit": "Our DFT code often warns that a k-mesh, which is shifted off Γ, lacks the crystal's symmetry. For 107 bulk crystals with that warning, the HSE06 gaps were within 0.1 eV of VASP's. Its effect on the slabs is untested.", "warnings": ["Nothing tests how far the two crystals would react in time, or whether this interface could be grown. Other faces, endings or oxygen contents can give very different values."], "caution": "Some of these results are doubtful; see the notes after them.", "substrate": {"formula": "ZnCl2", "space_group": "Pna2_1", "lattice_lengths_A": [6.367, 7.531, 6.056], "face": "(110)", "cells_in_the_ending": 1, "outer_planes_before_relaxing": "Cl, Cl at 0.8 Å, ZnCl at 1.2 Å, ZnCl at 2.0 Å", "on_the_relaxed_bare_face": "each element's outermost atom lies at a depth of 0.0 Å for Cl and 1.0 Å for Zn", "hse06_gap_eV": 5.57, "r2scan_rvv10_gap_without_spin_orbit_coupling_eV": 4.61, "spin_orbit_coupling_included": true, "bare_ionisation_energy_eV": 8.5, "bare_electron_affinity_eV": 2.93}, "film": {"formula": "MgAl2Se4", "space_group": "R-3m", "lattice_lengths_A": [3.874, 3.874, 38.571], "face": "(0001)", "cells_in_the_ending": 1, "outer_planes_before_relaxing": "Se, Al at 1.1 Å", "on_the_relaxed_bare_face": "each element's outermost atom lies at a depth of 0.0 Å for Se, 1.0 Å for Al and 4.7 Å for Mg", "note": "The lattice lengths are the unstrained crystal's, and the bare levels the strained film's.", "hse06_gap_eV": 1.96, "r2scan_rvv10_gap_without_spin_orbit_coupling_eV": 1.75, "spin_orbit_coupling_included": true, "bare_ionisation_energy_eV": 5.44, "bare_electron_affinity_eV": 3.49}, "fit": "9 cells of MgAl₂Se₄(0001) on 2 of ZnCl₂(110), with [11-20] along [1-11], in 119.4 Å² and 222 atoms; the film is strained by +4.2% and −2.0% in the plane and −0.3% along its normal", "values": {"valence_offset_eV": 3.07, "conduction_offset_eV": -0.54, "work_of_separation_J_per_m2": 0.16, "shortest_distance_across_A": 3.41, "interface_dipole_eV": 0.01, "alignment": "straddling (type I), with the lower conduction edge in MgAl₂Se₄ and the higher valence edge in MgAl₂Se₄"}, "standard_errors": {"work_of_separation_J_per_m2": 0.01, "valence_offset_eV": 0.28, "conduction_offset_eV": 0.28, "interface_dipole_eV": 0.09, "shortest_distance_across_A": 0.02}, "definitions": {"valence_offset_eV": "The film's valence edge less the substrate's.", "conduction_offset_eV": "The film's conduction edge less the substrate's.", "work_of_separation_J_per_m2": "The energy to part the interface into two relaxed slabs, with the film still strained.", "shortest_distance_across_A": "The shortest distance between an atom of the substrate and one of the film.", "interface_dipole_eV": "How far joining raises the film's levels against the substrate's, from where a common vacuum level puts them.", "standard_errors": "Rough allowances for tied endings, a field in a slab, charge in r²SCAN's bands or a semimetal's gap on the k-mesh. They aren't statistical, and leave out the method's own error."}, "search": ["the learned potential PET-MAD, with D3's dispersion, relaxed 32 placings of 2 pairs of endings, and has a work of separation of 0.18 J/m² for this one", "ZnCl₂ ends, before relaxing and in one cell of its face, in Cl, Cl at 0.8 Å, ZnCl at 1.2 Å, ZnCl at 2.0 Å", "MgAl₂Se₄ ends, before relaxing and in one cell of its face, in Se, Al at 1.1 Å"], "other_endings": ["in the same DFT with ZnCl₂ ending in Cl, Cl at 1.2 Å, ZnCl at 1.7 Å, ZnCl at 2.4 Å, which ranks 0.02 J/m² behind: valence offset +3.62 eV, conduction offset +0.01 eV, dipole −0.17 eV and work of separation 0.13 J/m², with a bare ionisation energy of 9.23 eV for ZnCl₂ and Se–Cl nearest across (its joined cell's furthest atom, of Cl, moved 1.51 Å; less sure, for a rearranged joined cell and a rearranged bare slab)", "another pair of endings ties with the first, in this ranking or in the potential's alone, so its values could have come first"], "bonding": "shortest distance across 3.41 Å (Se–Cl, the film's atom first); contacts within 1.17 times their covalent radii and 0.7 Å of both atoms' shortest: none", "structure": {"cell_A": [[6.056, 9.862, 0.0], [-6.056, 9.862, 0.0], [0.0, 0.0, 57.6]], "symbols": "Cl Cl Zn Cl Cl Zn Zn Cl Cl Zn Cl Cl Cl Cl Zn Cl Cl Zn Zn Cl Cl Zn Cl Cl Cl Cl Zn Cl Cl Zn Zn Cl Cl Zn Cl Cl Cl Cl Zn Cl Cl Zn Zn Cl Cl Zn Cl Cl Cl Cl Zn Cl Cl Zn Zn Cl Cl Zn Cl Cl Cl Cl Zn Cl Cl Zn Zn Cl Cl Zn Cl Cl Cl Cl Zn Cl Cl Zn Zn Cl Cl Zn Cl Cl Cl Cl Zn Cl Cl Zn Zn Cl Cl Zn Cl Cl Se Al Se Mg Se Al Se Se Al Se Mg Se Al Se Se Al Se Mg Se Al Se Se Al Se Mg Se Al Se Se Al Se Mg Se Al Se Se Al Se Mg Se Al Se Se Al Se Mg Se Al Se Se Al Se Mg Se Al Se Se Al Se Mg Se Al Se Se Al Se Mg Se Al Se Se Al Se Mg Se Al Se Se Al Se Mg Se Al Se Se Al Se Mg Se Al Se Se Al Se Mg Se Al Se Se Al Se Mg Se Al Se Se Al Se Mg Se Al Se Se Al Se Mg Se Al Se Se Al Se Mg Se Al Se", "substrate_atoms": 96, "positions_from_the_learned_potential_A": [[0.96, 5.27, 6.86], [3.79, 9.8, 7.78], [-3.27, 11.49, 8.73], [0.66, 1.96, 8.29], [-2.1, 16.08, 8.76], [0.22, 16.0, 8.67], [3.13, 8.18, 9.35], [0.86, 8.26, 9.35], [-2.33, 12.84, 10.19], [-0.03, 12.77, 10.27], [0.71, 4.96, 10.65], [3.78, 9.14, 11.33], [0.69, 1.44, 11.85], [-2.27, 15.61, 12.64], [3.02, 7.85, 13.05], [0.74, 7.79, 13.1], [-2.28, 12.13, 13.81], [-0.01, 12.09, 13.87], [-3.04, 14.22, 14.26], [0.74, 4.32, 14.33], [3.77, 8.65, 15.04], [-0.01, 18.45, 15.09], [-5.3, 10.69, 15.49], [-2.27, 14.97, 16.27], [0.75, 7.23, 16.73], [-2.27, 11.5, 17.51], [-3.04, 13.6, 17.91], [0.74, 3.68, 17.96], [3.77, 8.01, 18.67], [-0.01, 17.84, 18.73], [-3.04, 10.11, 19.12], [-5.31, 10.07, 19.19], [-2.28, 14.4, 19.9], [-0.01, 14.34, 19.95], [0.75, 6.58, 20.35], [-2.39, 11.01, 21.08], [0.97, 3.35, 21.75], [3.42, 7.69, 22.26], [2.53, 9.76, 22.64], [0.31, 9.35, 22.67], [-1.77, 14.34, 23.83], [0.41, 13.68, 23.91], [3.63, 6.62, 24.23], [1.5, 5.87, 24.9], [-2.91, 10.74, 24.53], [-0.79, 9.92, 24.56], [0.32, 2.26, 25.36], [-1.07, 17.91, 25.45], [0.96, 15.13, 6.86], [-2.27, 9.8, 7.78], [2.79, 11.49, 8.73], [0.66, 11.82, 8.29], [-2.1, 6.22, 8.76], [0.22, 6.14, 8.67], [-2.93, 8.18, 9.35], [0.86, 18.12, 9.35], [3.73, 12.84, 10.19], [-0.03, 2.9, 10.27], [0.71, 14.82, 10.65], [-2.28, 9.14, 11.33], [0.69, 11.3, 11.85], [-2.27, 5.75, 12.64], [-3.04, 7.85, 13.05], [0.74, 17.66, 13.1], [3.77, 12.13, 13.81], [-0.01, 2.23, 13.87], [3.02, 14.22, 14.26], [0.74, 14.18, 14.33], [-2.28, 8.65, 15.04], [-0.01, 8.59, 15.09], [0.75, 10.69, 15.49], [-2.27, 5.1, 16.27], [0.75, 17.09, 16.73], [3.78, 11.5, 17.51], [3.02, 13.6, 17.91], [0.74, 13.54, 17.96], [-2.28, 8.01, 18.67], [-0.01, 7.98, 18.73], [3.02, 10.11, 19.12], [0.74, 10.07, 19.19], [-2.28, 4.54, 19.9], [-0.01, 4.48, 19.95], [0.75, 16.44, 20.35], [3.57, 11.05, 21.08], [0.85, 13.13, 21.75], [-2.77, 7.67, 22.28], [-3.55, 9.79, 22.59], [-5.78, 9.64, 22.57], [-1.71, 4.51, 23.58], [0.51, 4.07, 23.87], [-2.61, 6.49, 24.2], [1.46, 15.43, 24.97], [3.21, 10.83, 24.51], [5.39, 10.2, 24.54], [0.26, 11.83, 25.33], [-1.37, 7.86, 25.56], [4.28, 8.62, 50.74], [4.28, 10.85, 49.7], [4.29, 11.05, 47.42], [4.29, 8.82, 45.99], [-5.81, 9.86, 44.57], [2.27, 9.94, 42.29], [4.29, 8.88, 41.25], [-5.81, 9.85, 37.92], [4.29, 8.79, 36.89], [4.29, 8.86, 34.6], [2.27, 9.91, 33.18], [4.29, 10.96, 31.75], [4.28, 11.15, 29.46], [2.26, 10.07, 28.44], [0.25, 2.05, 50.74], [0.25, 4.27, 49.7], [0.25, 4.48, 47.42], [0.25, 2.24, 45.99], [-3.79, 13.15, 44.57], [-1.77, 3.37, 42.29], [0.25, 2.31, 41.25], [-3.79, 13.14, 37.92], [0.25, 2.21, 36.89], [0.25, 2.29, 34.6], [-1.77, 3.34, 33.18], [0.25, 4.38, 31.76], [0.25, 4.56, 29.47], [-1.78, 3.52, 28.43], [2.26, 5.34, 50.74], [2.27, 7.56, 49.7], [2.27, 7.76, 47.42], [2.27, 5.53, 45.99], [-1.77, 16.44, 44.57], [0.25, 6.66, 42.29], [2.27, 5.59, 41.25], [-1.77, 16.43, 37.92], [2.27, 5.5, 36.89], [2.27, 5.58, 34.6], [0.25, 6.63, 33.18], [2.27, 7.68, 31.78], [2.26, 7.85, 29.49], [0.26, 6.79, 28.48], [0.25, 15.2, 50.74], [0.25, 17.42, 49.7], [0.25, 17.63, 47.42], [0.25, 15.39, 45.99], [-3.79, 6.58, 44.57], [-1.77, 16.52, 42.29], [0.25, 15.46, 41.25], [-3.79, 6.56, 37.92], [0.25, 15.36, 36.89], [0.25, 15.44, 34.6], [-1.77, 16.49, 33.18], [0.25, 17.53, 31.77], [0.24, 17.71, 29.48], [-1.79, 16.62, 28.5], [-3.79, 8.62, 50.74], [-3.79, 10.85, 49.7], [-3.79, 11.05, 47.42], [-3.79, 8.82, 45.99], [-1.77, 9.86, 44.57], [-5.81, 9.94, 42.29], [-3.79, 8.88, 41.25], [-1.77, 9.85, 37.92], [-3.79, 8.79, 36.89], [-3.79, 8.86, 34.6], [-5.81, 9.91, 33.18], [-3.79, 10.96, 31.75], [-3.79, 11.14, 29.46], [-5.81, 10.07, 28.44], [-1.77, 11.91, 50.74], [-1.77, 14.13, 49.7], [-1.77, 14.34, 47.42], [-1.77, 12.1, 45.99], [0.25, 13.15, 44.57], [-3.79, 13.23, 42.29], [-1.77, 12.17, 41.25], [0.25, 13.14, 37.92], [-1.77, 12.08, 36.89], [-1.77, 12.15, 34.6], [-3.79, 13.2, 33.18], [-1.77, 14.24, 31.79], [-1.78, 14.41, 29.51], [-3.78, 13.36, 28.44], [2.26, 11.91, 50.74], [2.27, 14.13, 49.7], [2.27, 14.34, 47.42], [2.27, 12.1, 45.99], [-1.77, 3.29, 44.57], [0.25, 13.23, 42.29], [2.27, 12.17, 41.25], [-1.77, 3.28, 37.92], [2.27, 12.08, 36.89], [2.27, 12.15, 34.6], [0.25, 13.2, 33.18], [2.28, 14.25, 31.77], [2.27, 14.45, 29.48], [0.25, 13.4, 28.48], [-1.77, 5.34, 50.74], [-1.77, 7.56, 49.7], [-1.77, 7.76, 47.42], [-1.77, 5.53, 45.99], [0.25, 6.58, 44.57], [-3.79, 6.66, 42.29], [-1.77, 5.59, 41.25], [0.25, 6.56, 37.92], [-1.77, 5.5, 36.89], [-1.77, 5.58, 34.6], [-3.79, 6.63, 33.18], [-1.77, 7.68, 31.76], [-1.76, 7.86, 29.47], [-3.79, 6.81, 28.45], [0.25, 8.62, 50.74], [0.25, 10.85, 49.7], [0.25, 11.05, 47.42], [0.25, 8.82, 45.99], [2.27, 9.86, 44.57], [-1.77, 9.94, 42.29], [0.25, 8.88, 41.25], [2.27, 9.85, 37.92], [0.25, 8.79, 36.89], [0.25, 8.86, 34.6], [-1.77, 9.91, 33.18], [0.25, 10.96, 31.76], [0.26, 11.16, 29.47], [-1.76, 10.1, 28.44]], "relaxed_positions_A": [[0.96, 5.27, 6.86], [3.79, 9.8, 7.78], [-3.27, 11.49, 8.73], [0.66, 1.96, 8.29], [-2.1, 16.08, 8.76], [0.22, 16.0, 8.67], [3.13, 8.18, 9.35], [0.86, 8.26, 9.35], [-2.33, 12.84, 10.19], [-0.03, 12.77, 10.27], [0.71, 4.96, 10.65], [3.78, 9.14, 11.33], [0.69, 1.44, 11.85], [-2.27, 15.61, 12.64], [3.02, 7.85, 13.05], [0.74, 7.79, 13.1], [-2.28, 12.13, 13.81], [-0.01, 12.09, 13.87], [-3.04, 14.22, 14.26], [0.74, 4.32, 14.33], [3.77, 8.65, 15.04], [-0.01, 18.45, 15.09], [-5.3, 10.69, 15.49], [-2.27, 14.97, 16.27], [0.75, 7.23, 16.73], [-2.27, 11.5, 17.51], [-3.04, 13.6, 17.91], [0.74, 3.68, 17.96], [3.77, 8.01, 18.67], [-0.01, 17.84, 18.73], [-3.04, 10.11, 19.12], [-5.31, 10.07, 19.19], [-2.28, 14.4, 19.9], [-0.01, 14.34, 19.95], [0.75, 6.58, 20.35], [-2.38, 11.01, 21.07], [0.97, 3.35, 21.72], [3.43, 7.69, 22.23], [2.54, 9.75, 22.64], [0.32, 9.36, 22.66], [-1.78, 14.34, 23.79], [0.4, 13.69, 23.9], [3.64, 6.62, 24.22], [1.49, 5.88, 24.85], [-2.9, 10.75, 24.52], [-0.79, 9.93, 24.57], [0.34, 2.26, 25.33], [-1.07, 17.9, 25.42], [0.96, 15.13, 6.86], [-2.27, 9.8, 7.78], [2.79, 11.49, 8.73], [0.66, 11.82, 8.29], [-2.1, 6.22, 8.76], [0.22, 6.14, 8.67], [-2.93, 8.18, 9.35], [0.86, 18.12, 9.35], [3.73, 12.84, 10.19], [-0.03, 2.9, 10.27], [0.71, 14.82, 10.65], [-2.28, 9.14, 11.33], [0.69, 11.3, 11.85], [-2.27, 5.75, 12.64], [-3.04, 7.85, 13.05], [0.74, 17.66, 13.1], [3.77, 12.13, 13.81], [-0.01, 2.23, 13.87], [3.02, 14.22, 14.26], [0.74, 14.18, 14.33], [-2.28, 8.65, 15.04], [-0.01, 8.59, 15.09], [0.75, 10.69, 15.49], [-2.27, 5.1, 16.27], [0.75, 17.09, 16.73], [3.78, 11.5, 17.51], [3.02, 13.6, 17.91], [0.74, 13.54, 17.96], [-2.28, 8.01, 18.67], [-0.01, 7.98, 18.73], [3.02, 10.11, 19.12], [0.74, 10.07, 19.19], [-2.28, 4.54, 19.9], [-0.01, 4.48, 19.95], [0.75, 16.44, 20.35], [3.58, 11.05, 21.08], [0.86, 13.13, 21.73], [-2.76, 7.67, 22.26], [-3.54, 9.78, 22.6], [-5.77, 9.65, 22.55], [-1.71, 4.51, 23.54], [0.5, 4.06, 23.86], [-2.6, 6.49, 24.19], [1.46, 15.43, 24.94], [3.22, 10.84, 24.5], [5.39, 10.2, 24.54], [0.27, 11.83, 25.3], [-1.37, 7.86, 25.53], [4.28, 8.63, 50.76], [4.28, 10.85, 49.72], [4.29, 11.05, 47.44], [4.29, 8.82, 46.01], [-5.81, 9.87, 44.59], [2.27, 9.95, 42.31], [4.29, 8.88, 41.27], [-5.8, 9.85, 37.94], [4.29, 8.79, 36.91], [4.29, 8.87, 34.62], [2.27, 9.92, 33.2], [4.29, 10.96, 31.76], [4.28, 11.14, 29.47], [2.26, 10.07, 28.44], [0.25, 2.05, 50.76], [0.25, 4.27, 49.72], [0.25, 4.48, 47.44], [0.25, 2.25, 46.01], [-3.79, 13.15, 44.59], [-1.77, 3.37, 42.31], [0.25, 2.31, 41.27], [-3.79, 13.14, 37.94], [0.25, 2.22, 36.91], [0.25, 2.29, 34.62], [-1.77, 3.34, 33.2], [0.25, 4.38, 31.77], [0.25, 4.56, 29.49], [-1.77, 3.51, 28.44], [2.26, 5.34, 50.76], [2.27, 7.56, 49.72], [2.27, 7.77, 47.44], [2.27, 5.53, 46.01], [-1.77, 16.44, 44.59], [0.25, 6.66, 42.31], [2.27, 5.6, 41.27], [-1.77, 16.43, 37.94], [2.27, 5.5, 36.91], [2.27, 5.58, 34.62], [0.25, 6.63, 33.2], [2.27, 7.68, 31.79], [2.26, 7.85, 29.51], [0.26, 6.79, 28.48], [0.25, 15.2, 50.76], [0.25, 17.42, 49.72], [0.25, 17.63, 47.44], [0.25, 15.39, 46.01], [-3.79, 6.58, 44.59], [-1.77, 16.52, 42.31], [0.25, 15.46, 41.27], [-3.79, 6.57, 37.94], [0.25, 15.37, 36.91], [0.25, 15.44, 34.62], [-1.77, 16.49, 33.2], [0.25, 17.54, 31.77], [0.25, 17.71, 29.49], [-1.79, 16.62, 28.5], [-3.79, 8.63, 50.76], [-3.79, 10.85, 49.72], [-3.79, 11.05, 47.44], [-3.79, 8.82, 46.01], [-1.77, 9.87, 44.59], [-5.81, 9.95, 42.31], [-3.79, 8.88, 41.27], [-1.77, 9.85, 37.94], [-3.78, 8.79, 36.91], [-3.79, 8.87, 34.62], [-5.81, 9.92, 33.2], [-3.79, 10.96, 31.76], [-3.79, 11.14, 29.48], [-5.81, 10.07, 28.44], [-1.77, 11.91, 50.76], [-1.77, 14.14, 49.72], [-1.77, 14.34, 47.44], [-1.77, 12.11, 46.01], [0.25, 13.15, 44.59], [-3.79, 13.23, 42.31], [-1.77, 12.17, 41.27], [0.25, 13.14, 37.94], [-1.77, 12.08, 36.91], [-1.77, 12.16, 34.62], [-3.79, 13.2, 33.2], [-1.77, 14.24, 31.8], [-1.78, 14.41, 29.52], [-3.78, 13.36, 28.44], [2.26, 11.91, 50.76], [2.27, 14.14, 49.72], [2.27, 14.34, 47.44], [2.27, 12.11, 46.01], [-1.77, 3.29, 44.59], [0.25, 13.23, 42.31], [2.27, 12.17, 41.27], [-1.77, 3.28, 37.94], [2.27, 12.08, 36.91], [2.27, 12.16, 34.62], [0.25, 13.2, 33.2], [2.27, 14.25, 31.78], [2.28, 14.44, 29.5], [0.25, 13.39, 28.48], [-1.77, 5.34, 50.76], [-1.77, 7.56, 49.72], [-1.77, 7.77, 47.44], [-1.77, 5.53, 46.01], [0.25, 6.58, 44.59], [-3.79, 6.66, 42.31], [-1.77, 5.6, 41.27], [0.25, 6.57, 37.94], [-1.77, 5.5, 36.91], [-1.77, 5.58, 34.62], [-3.79, 6.63, 33.2], [-1.77, 7.68, 31.77], [-1.76, 7.86, 29.49], [-3.78, 6.8, 28.45], [0.25, 8.63, 50.76], [0.25, 10.85, 49.72], [0.25, 11.05, 47.44], [0.25, 8.82, 46.01], [2.27, 9.87, 44.59], [-1.77, 9.95, 42.31], [0.25, 8.88, 41.27], [2.27, 9.85, 37.94], [0.25, 8.79, 36.91], [0.25, 8.87, 34.62], [-1.77, 9.92, 33.2], [0.25, 10.96, 31.77], [0.26, 11.16, 29.49], [-1.75, 10.09, 28.45]], "largest_force_eV_per_A": 0.032}, "notes_on_the_results": {"warnings": ["The joined cell has rearranged, moving an atom of Cl in ZnCl₂ by 1.9 Å, and another search could end elsewhere.", "Alone, the slab of ZnCl₂ has rearranged, moving an atom of Cl by 1.7 Å, much as in the joined cell. Its bare levels are that slab's, and the work is measured against it."]}, "run_times": ["structure search with the learned potential PET-MAD and D3 (222 atoms): 313 s on 16 vCPUs (Intel Xeon).", "r²SCAN+rVV10 potentials and edges of a bulk crystal in our DFT code, 2 runs (7 to 12 atoms): 7 to 10 s each on 16 vCPUs (AMD EPYC).", "HSE06 band edges of a bulk crystal in our DFT code, 2 runs (7 to 12 atoms): 10 to 11 s each on 16 vCPUs (AMD EPYC).", "r²SCAN+rVV10 relaxation of a slab in our DFT code, 5 runs (96 to 222 atoms): 40 to 461 s each on 16 vCPUs (AMD EPYC, Intel Xeon).", "r²SCAN+rVV10 single point of a slab in our DFT code, 5 runs (96 to 222 atoms): 39 to 312 s each on 16 vCPUs (AMD EPYC, Intel Xeon)."]}